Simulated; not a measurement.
{"formula": "Fr3RuH7", "space_group": "Fmm2", "property": "relaxed structure and formation energy", "method": {"name": "r²SCAN", "program": "dft", "known_error": "On compounds other than oxides and halides in our tests, it missed measured formation enthalpies by 0.06 eV per atom and volumes by 1.6% on average."}, "notes": ["A learned potential took the relaxation's first steps, and DFT finished it. No distortion of lower symmetry was looked for, except any that an order of spins or orbitals brings, so the crystal may be unstable against one.", "The values with spin–orbit coupling rest on a further run, with no atom moved. All the others leave it out.", "The hull is built from a list of measured and predicted phases of these elements, in the same method. Most of those were relaxed by a learned potential and then loosely by DFT, which in a few left the potential's cell as it was.", "The formation energy leaves out zero-point energy, which matters with so much hydrogen.", "A label such as Fr1 counts that element's sites, in the structure's order.", "The formation energy is relative to bcc Fr (a calculated form, as the solid has never been made), hcp Ru and H₂ molecules.", "Our list of phases has no other structure of this formula, so none was compared.", "Nearly all the compounds of Fr from which the hull is built are copies of like elements' compounds, so a missing competing phase is likelier than usual.", "Francium has no stable isotope, so this crystal is radioactive.", "The gap in r²SCAN is typically 20 to 30% too narrow, by our tests."], "values": {"formation_energy_eV_per_atom": -0.266, "energy_above_hull_meV_per_atom": 0, "band_gap_eV": 2.42, "gap_is_direct": true, "least_direct_gap_eV": 2.42, "density_g_per_cm3": 6.22, "volume_Å3_per_atom": 18.88, "magnetic_order": "none", "formation_energy_with_spin_orbit_eV_per_atom": -0.269, "band_gap_with_spin_orbit_eV": 2.42, "least_direct_gap_with_spin_orbit_eV": 2.42, "dimensions_of_bonding": 3, "is_polar": true, "nearest_neighbours_Å": {"Ru–H": 1.64, "Fr–H": 2.97}, "neighbours": {"Fr1": "7 H at 2.97 to 3.24 Å", "Fr2": "10 H at 2.97 to 3.45 Å", "Ru": "7 H at 1.64 to 1.73 Å [RuH₇ pentagonal bipyramid]", "H1": "1 Ru at 1.68 Å and 5 Fr (1 at 2.97 and 4 at 3.45 Å)", "H2": "1 Ru at 1.73 Å and 5 Fr (1 at 3.24, 2 at 3.29 and 2 at 3.34 Å)", "H3 and H4": "1 Ru at 1.64 to 1.67 Å and 3 Fr at 2.97 to 3.21 Å"}, "lowest_mixture_of_other_formulas": [{"formula": "Fr4RuH6", "space_group": "R-3c", "share_of_atoms": 0.75, "formation_energy_eV_per_atom": -0.166, "structure_is_by_analogy": true}, {"formula": "H2", "share_of_atoms": 0.227}, {"formula": "Ru", "share_of_atoms": 0.023}], "energy_above_that_mixture_meV_per_atom": -141}, "structure": {"cell": {"a": 9.211, "b": 9.941, "c": 9.071}, "sites": [["Fr", "4a", 0, 0, 0], ["Fr", "8b", 0.25, 0.25, 0.2421], ["Ru", "4a", 0, 0, 0.4877], ["H", "4a", 0, 0, 0.6728], ["H", "8c", 0, 0.1744, 0.4882], ["H", "8d", 0.1012, 0, 0.3385], ["H", "8d", 0.1741, 0, 0.5382]], "relaxed_in": "r²SCAN", "before_relaxation": {"source": "a guess, made by putting other elements into another crystal's structure, with its cell estimated from like compounds, by learned potentials and a fit to DFT's volumes", "space_group": "Fmm2", "cell": {"a": 9.132, "b": 9.795, "c": 9.02}, "sites": [["Fr", "4a", 0, 0, 0], ["Fr", "8b", 0.25, 0.25, 0.2375], ["Ru", "4a", 0, 0, 0.4858], ["H", "4a", 0, 0, 0.6743], ["H", "8c", 0, 0.1787, 0.4858], ["H", "8d", 0.1006, 0, 0.3335], ["H", "8d", 0.178, 0, 0.5348]]}}, "notes_on_the_results": {"notes": ["The relaxed crystal is itself among the listed phases, one built by analogy with a form of Cs₃RuH₇.", "No moments survive from a start with parallel spins.", "The band gap is direct, at Γ."]}, "run_times": {"relaxation_and_ground_state": ["The learned potential PET-MAD, first guess at the structure, which DFT may not use (11 atoms): 17 s on 4 vCPUs (AMD EPYC).", "r²SCAN single point, 3 runs (11 atoms): from 12 s (3×3×3 k-mesh) to 67 s (4×4×4 k-mesh, spin-polarised) on 4 vCPUs (Intel Xeon), summing to 1.9 min.", "r²SCAN relaxation (11 atoms, 4×4×4 k-mesh, 8 steps): 85 s on 4 vCPUs (Intel Xeon).", "r²SCAN single point with band energies, 3 runs (11 atoms, 4×4×4 k-mesh): from 21 s (bands at 15 k-points) to 41 s (bands at 71 k-points) on 4 vCPUs (Intel Xeon), summing to 86 s.", "r²SCAN+SOC single point with band energies (11 atoms, 3×3×3 k-mesh, bands at 9 k-points): 74 s on 4 vCPUs (Intel Xeon).", "Together these used 25 vCPU-minutes."]}}